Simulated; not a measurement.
{"material": "PdCu", "structure_type": "space group Pm-3m", "space_group": "Pm-3m (221)", "method": "Plane-wave PAW DFT, on a perfect, fully ordered crystal. r²SCAN, PBEsol and RPBE each relaxed it at 0 K within its space group, and searched its primitive cell for a lower electronic or magnetic state. Each keeps its own lattice. The main method is r²SCAN, whose lattice and moments any further method takes, with no such search. Spin–orbit coupling is left out unless it's named. The values are thermal means at 295 K over the interpolated bands' Fermi surface, of both spins. ρλ is the resistivity times the mean free path if every state has the same path, and at equal specularity and reflection a lower one usually means that walls and grain boundaries cost less. Its mean is that of the mean conductivity. The ballistic conductance is per area of the named plane. Sheets are counted in the double-zone scheme where the space group sticks bands together. These values have no lab check of their own.", "conventional_cell_by_method": {"r²SCAN": {"a_A": 2.9798}, "PBEsol": {"a_A": 2.9617}, "RPBE": {"a_A": 3.0461}}, "primitive_cell_in_r²SCAN": {"vectors_A": [[2.9798, 0.0, 0.0], [0.0, 2.9798, 0.0], [0.0, 0.0, 2.9798]], "fractional_sites": [["Pd", 0.0, 0.0, 0.0], ["Cu", 0.5, 0.5, 0.5]]}, "by_method": {"r²SCAN": {"rho_lambda_1e-16_ohm_m2": 9.81, "ballistic_conductance_1e15_S_m2": {"(001)": 0.825, "(110)": 0.722, "(111)": 0.758, "mean over all planes": 0.764}, "area_of_both_spins_per_A2": 31.2, "mean_speed_1e5_m_s": 7.25, "states_per_eV_and_atom": 0.616}, "PBEsol": {"rho_lambda_1e-16_ohm_m2": 8.64, "ballistic_conductance_1e15_S_m2": {"(001)": 0.929, "(110)": 0.823, "(111)": 0.864, "mean over all planes": 0.868}, "area_of_both_spins_per_A2": 35.4, "mean_speed_1e5_m_s": 6.39, "states_per_eV_and_atom": 0.803}, "RPBE": {"rho_lambda_1e-16_ohm_m2": 10.2, "ballistic_conductance_1e15_S_m2": {"(001)": 0.797, "(110)": 0.696, "(111)": 0.732, "mean over all planes": 0.738}, "area_of_both_spins_per_A2": 30.1, "mean_speed_1e5_m_s": 6.49, "states_per_eV_and_atom": 0.714}, "r²SCAN with spin–orbit coupling": {"rho_lambda_1e-16_ohm_m2": 10.0, "ballistic_conductance_1e15_S_m2": {"(001)": 0.806, "(110)": 0.703, "(111)": 0.74, "mean over all planes": 0.746}, "area_of_both_spins_per_A2": 30.4, "mean_speed_1e5_m_s": 7.0, "states_per_eV_and_atom": 0.604}, "LAK": {"rho_lambda_1e-16_ohm_m2": 11.0, "ballistic_conductance_1e15_S_m2": {"(001)": 0.743, "(110)": 0.64, "(111)": 0.673, "mean over all planes": 0.681}, "area_of_both_spins_per_A2": 27.8, "mean_speed_1e5_m_s": 8.19, "states_per_eV_and_atom": 0.412}, "TASK": {"rho_lambda_1e-16_ohm_m2": 10.7, "ballistic_conductance_1e15_S_m2": {"(001)": 0.762, "(110)": 0.661, "(111)": 0.693, "mean over all planes": 0.701}, "area_of_both_spins_per_A2": 28.6, "mean_speed_1e5_m_s": 8.27, "states_per_eV_and_atom": 0.448}, "HSE06": {"rho_lambda_1e-16_ohm_m2": 12.4, "ballistic_conductance_1e15_S_m2": {"(001)": 0.67, "(110)": 0.567, "(111)": 0.596, "mean over all planes": 0.606}, "area_of_both_spins_per_A2": 24.7, "mean_speed_1e5_m_s": 11.2, "states_per_eV_and_atom": 0.182}}, "mean_rho_lambda": {"range_across_methods_as_percent_of_their_mean": 36.0, "over_copper's_in_the_same_functional": {"r²SCAN": 1.49, "PBEsol": 1.32, "RPBE": 1.47, "r²SCAN with spin–orbit coupling": 1.53, "LAK": 1.67, "TASK": 1.63, "HSE06": 1.88}}, "sheets_in_r²SCAN_at_0_K_with_at_least_1_percent_of_the_area": [{"copies": 1, "form": "open", "percent_of_the_area": 84.0, "mean_speed_1e5_m_s": 7.8}, {"copies": 3, "form": "closed, around holes", "percent_of_the_area": 13.0, "mean_speed_1e5_m_s": 3.12}, {"copies": 3, "form": "closed, around holes", "percent_of_the_area": 2.6, "mean_speed_1e5_m_s": 2.71}], "percent_of_the_projected_states_within_0.1_eV_of_the_Fermi_level_in_r²SCAN": {"Pd s": 3, "Pd p": 1, "Pd d": 46, "Cu s": 6, "Cu p": 1, "Cu d": 42}, "run_times": ["r²SCAN relaxation of the crystal, with a search for lower electronic states, in the DFT code (2 atoms): 13 s on 32 vCPUs (AMD EPYC 9755).", "PBEsol relaxation of the crystal, with a search for lower electronic states, in the DFT code (2 atoms): 45 s on 32 vCPUs (Intel Xeon).", "RPBE relaxation of the crystal, with a search for lower electronic states, in the DFT code (2 atoms): 18 s on 32 vCPUs (AMD EPYC 9755).", "r²SCAN Fermi surface, in the DFT code (2 atoms): 11 s on 16 vCPUs (Intel Xeon).", "PBEsol Fermi surface, in the DFT code (2 atoms): 6 s on 16 vCPUs (Intel Xeon 6975P-C).", "RPBE Fermi surface, in the DFT code (2 atoms): 15 s on 16 vCPUs (Intel Xeon).", "r²SCAN with spin–orbit coupling Fermi surface, in the DFT code (2 atoms): 14 s on 16 vCPUs (Intel Xeon).", "LAK Fermi surface, in the DFT code (2 atoms): 5 s on 16 vCPUs (AMD EPYC).", "TASK Fermi surface, in the DFT code (2 atoms): 6 s on 16 vCPUs (AMD EPYC).", "HSE06 Fermi surface, in the DFT code (2 atoms): 24 s on 16 vCPUs (Intel Xeon)."]}